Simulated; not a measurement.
{"material": "I4/mmm Ba₂HfS₄(001) on R-3m KPrS₂(0001)", "family": "junctions of semiconductors and insulators", "design": {"substrate": "KPrS2", "film": "Ba2HfS4", "fit": 1}, "method": "One abrupt interface between two stoichiometric slabs in vacuum, at 0 K, with the film strained to the substrate. Indices are on the axes of each space group's standard setting. Each crystal was relaxed beforehand in r²SCAN+rVV10 in VASP. The learned potential PET-MAD ranked its faces and endings, and with D3 chose the arrangement, and but for magnetic metals and some other magnets set the film's thinning and inner displacements and each slab's far face, which DFT holds as they are. r²SCAN+rVV10 in our DFT code (PAW, 480 eV, dipole correction) relaxed up to 6 Å on each side of the interface, and the same atoms of each slab alone, for up to three pairs of endings. The values are those of the pair with the highest work of separation less the cost of its two cuts, which is the potential's less what the bare slabs gain in DFT. Band edges are those of the unstrained bulk crystals in HSE06, plus any spin–orbit shift from r²SCAN in VASP, lined up by the atoms' potentials in each slab's middle, and followed to the interface along any field there.", "check_against_measurements": {"summary": "The valence offsets were compared with published measurements on 103 pairs, whatever face was measured, and the conduction offsets on 40, many of them derived from measured gaps. They were 0.91 and 0.93 eV off (root mean square). Half of the valence offsets were within 0.38 eV, but 19 missed by over 1 eV, and the worst by 3.9 eV. Sorted afterwards, those with a face that is said to be made neutral by a partly filled plane, or with a warning of a field, did no better than predicting no change, and those with a gap of over 6 eV were about 1.2 eV off. The work and the dipole are unchecked. About a fifth of the library was added after this comparison: most of its magnets, ordered alloys and semimetals, every crystal of over 24 atoms, and those with Pr, Nd or a noble gas.", "properties": {"valence offset": {"bar": "missed, with a mean error in a change of 0.92 eV, against a bar of 0.35 and 1.76 for predicting no change", "least_change_taken_as_resolved": "0.95 eV"}, "conduction offset": {"bar": "missed, with a mean error in a change of 0.70 eV, against a bar of 0.35 and 1.42 for predicting no change", "least_change_taken_as_resolved": "0.95 eV"}}}, "known_limit": "Our DFT code often warns that a k-mesh, which is shifted off Γ, lacks the crystal's symmetry. For 107 bulk crystals with that warning, the HSE06 gaps were within 0.1 eV of VASP's. Its effect on the slabs is untested.", "warnings": ["The 4f electrons of Pr are held in the core, as for a trivalent atom, by pslibrary's PAW files with an added f projector that was set by agreement with VASP.", "In real KPrS₂, 4f levels can lie inside this gap, which may then be narrower, and neither code has them.", "Nothing tests how far the two crystals would react in time, or whether this interface could be grown. Other faces, endings or oxygen contents can give very different values."], "caution": "Some of these results are doubtful; see the notes after them.", "substrate": {"formula": "KPrS2", "space_group": "R-3m", "lattice_lengths_A": [4.207, 4.207, 21.896], "face": "(0001)", "cells_in_the_ending": 2, "outer_planes_before_relaxing": "K, S₂ at 2.1 Å", "on_the_relaxed_bare_face": "each element's outermost atom lies at a depth of 0.0 Å for K, 1.7 Å for S and 3.3 Å for Pr", "hse06_gap_eV": 3.08, "r2scan_rvv10_gap_without_spin_orbit_coupling_eV": 2.54, "spin_orbit_coupling_included": true, "bare_ionisation_energy_eV": 2.84, "bare_electron_affinity_eV": -0.23}, "film": {"formula": "Ba2HfS4", "space_group": "I4/mmm", "lattice_lengths_A": [4.922, 4.922, 15.737], "face": "(001)", "cells_in_the_ending": 1, "outer_planes_before_relaxing": "S, Ba at 0.3 Å, HfS₂ at 2.6 Å", "on_the_relaxed_bare_face": "each element's outermost atom lies at a depth of 0.0 Å for S, 0.4 Å for Ba and 2.5 Å for Hf", "note": "The lattice lengths are the unstrained crystal's, and the bare levels the strained film's.", "hse06_gap_eV": 1.62, "r2scan_rvv10_gap_without_spin_orbit_coupling_eV": 1.15, "spin_orbit_coupling_included": true, "bare_ionisation_energy_eV": 4.99, "bare_electron_affinity_eV": 3.37}, "fit": "6 cells of Ba₂HfS₄(001) on 10 of KPrS₂(0001), with [210] along [14-50], in 153.3 Å² and 246 atoms; the film is strained by +4.7% and +0.7% in the plane and −1.2% along its normal", "values": {"valence_offset_eV": -1.44, "conduction_offset_eV": -2.89, "work_of_separation_J_per_m2": 0.22, "shortest_distance_across_A": 3.09, "interface_dipole_eV": 0.72, "alignment": "staggered (type II), with the lower conduction edge in Ba₂HfS₄ and the higher valence edge in KPrS₂"}, "standard_errors": {"valence_offset_eV": 0.2, "conduction_offset_eV": 0.2, "interface_dipole_eV": 0.2}, "definitions": {"valence_offset_eV": "The film's valence edge less the substrate's.", "conduction_offset_eV": "The film's conduction edge less the substrate's.", "work_of_separation_J_per_m2": "The energy to part the interface into two relaxed slabs, with the film still strained.", "shortest_distance_across_A": "The shortest distance between an atom of the substrate and one of the film.", "interface_dipole_eV": "How far joining raises the film's levels against the substrate's, from where a common vacuum level puts them.", "standard_errors": "Rough allowances for tied endings, a field in a slab, charge in r²SCAN's bands or a semimetal's gap on the k-mesh. They aren't statistical, and leave out the method's own error."}, "search": ["the learned potential PET-MAD, with D3's dispersion, relaxed 32 placings, and has a work of separation of 0.31 J/m² for this one", "KPrS₂(0001) is made neutral by a partly filled outer plane, and ends, before relaxing and in 2 cells of its face, in K, S₂ at 2.1 Å", "Ba₂HfS₄ ends, before relaxing and in one cell of its face, in S, Ba at 0.3 Å, HfS₂ at 2.6 Å", "the potential has no spin, and was given La in place of Pr"], "other_endings": [], "bonding": "shortest distance across 3.09 Å (S–K, the film's atom first); contacts within 1.17 times their covalent radii and 0.7 Å of both atoms' shortest: S–K 4.6 per nm² at 3.09–3.52 Å, Ba–K 3.3 per nm² at 3.76–3.99 Å", "structure": {"cell_A": [[-8.415, 7.287, 0.0], [-12.622, -7.287, 0.0], [0.0, 0.0, 57.6]], "symbols": "K S S Pr Pr S S K K S S Pr Pr S S K K S S Pr Pr S S K K S S Pr Pr S S K K S S Pr Pr S S K K S S Pr Pr S S K K S S Pr Pr S S K K S S Pr Pr S S K K S S Pr Pr S S K K S S Pr Pr S S K K S S Pr Pr S S K K S S Pr Pr S S K K S S Pr Pr S S K K S S Pr Pr S S K K S S Pr Pr S S K S Ba Hf S S Ba S S Ba Hf S S Ba S S Ba Hf S S Ba S S Ba Hf S S Ba S S Ba Hf S S Ba S S Ba Hf S S Ba S S Ba Hf S S Ba S S Ba Hf S S Ba S S Ba Hf S S Ba S S Ba Hf S S Ba S S Ba Hf S S Ba S S Ba Hf S S Ba S S Ba Hf S S Ba S S Ba Hf S S Ba S S Ba Hf S S Ba S S Ba Hf S S Ba S S Ba Hf S S Ba S S Ba Hf S S Ba S", "substrate_atoms": 120, "positions_from_the_learned_potential_A": [[-6.31, -3.61, 6.57], [-8.42, -4.82, 8.34], [-6.31, -1.24, 8.4], [-14.73, 1.2, 9.9], [-4.21, -2.41, 9.98], [-4.21, 0.03, 11.51], [-14.73, 3.61, 11.51], [-12.62, 2.43, 13.58], [-6.31, -1.21, 13.58], [-14.73, 1.21, 15.68], [-8.41, -2.43, 15.68], [-4.21, -0.0, 17.23], [-6.31, -3.64, 17.23], [-6.31, -1.21, 18.77], [-12.62, 2.43, 18.77], [-14.73, 1.21, 20.88], [-4.21, -2.43, 20.88], [-16.81, -0.05, 22.92], [-6.31, -3.62, 22.87], [-6.32, -1.19, 24.49], [-12.62, 2.41, 24.43], [-12.6, 4.85, 25.93], [-14.73, 1.27, 25.99], [-14.55, 3.73, 27.84], [-10.52, 3.67, 6.57], [-12.62, 2.46, 8.34], [-10.52, 6.05, 8.4], [-10.52, 1.2, 9.9], [-8.42, 4.88, 9.98], [-12.62, -7.26, 11.51], [-10.52, 3.61, 11.51], [-8.41, 2.43, 13.58], [-2.1, -1.21, 13.58], [-10.52, 1.21, 15.68], [-4.21, -2.43, 15.68], [-0.0, -0.0, 17.23], [-10.52, 3.64, 17.23], [-2.1, -1.21, 18.77], [-8.41, 2.43, 18.77], [-10.52, 1.21, 20.88], [-8.41, 4.86, 20.88], [-12.63, -0.05, 22.94], [-10.5, 3.65, 22.88], [-2.1, -1.19, 24.47], [-8.43, 2.41, 24.49], [-8.44, 4.87, 26.04], [-10.55, 1.28, 26.07], [-10.55, 3.76, 27.88], [-6.31, 3.67, 6.57], [-8.42, 2.46, 8.34], [-18.93, -1.24, 8.4], [-6.31, 1.2, 9.9], [-16.83, -2.41, 9.98], [-16.83, 0.03, 11.51], [-6.31, 3.61, 11.51], [-4.21, 2.43, 13.58], [-18.93, -1.21, 13.58], [-6.31, 1.21, 15.68], [-8.41, 4.86, 15.68], [-16.83, -0.0, 17.23], [-6.31, 3.64, 17.23], [-18.93, -1.21, 18.77], [-4.21, 2.43, 18.77], [-6.31, 1.21, 20.88], [-16.83, -2.43, 20.88], [-8.45, -0.01, 22.93], [-6.32, 3.65, 22.93], [-18.94, -1.19, 24.54], [-4.22, 2.41, 24.5], [-16.89, -2.46, 26.14], [-6.33, 1.2, 26.05], [-6.46, 3.55, 27.88], [-14.73, -3.61, 6.57], [-4.21, 2.46, 8.34], [-14.73, -1.24, 8.4], [-2.11, 1.2, 9.9], [-12.63, -2.41, 9.98], [-12.62, 0.03, 11.51], [-14.73, -3.67, 11.51], [-12.62, -4.86, 13.58], [-14.73, -1.21, 13.58], [-2.1, 1.21, 15.68], [-16.83, -2.43, 15.68], [-12.62, -0.0, 17.23], [-14.73, -3.64, 17.23], [-14.73, -1.21, 18.77], [-12.62, -4.86, 18.77], [-2.1, 1.21, 20.88], [-12.62, -2.43, 20.88], [-4.22, 0.01, 22.89], [-14.74, -3.61, 22.95], [-14.74, -1.19, 24.61], [-12.62, -4.87, 24.47], [-12.61, -2.49, 26.15], [-2.1, 1.18, 26.0], [-14.81, -3.77, 27.85], [-10.52, -3.61, 6.57], [-12.62, -4.82, 8.34], [-10.52, -1.24, 8.4], [-18.94, 1.2, 9.9], [-8.42, -2.41, 9.98], [-8.42, 0.03, 11.51], [-10.52, -3.67, 11.51], [-8.41, -4.86, 13.58], [-10.52, -1.21, 13.58], [-10.52, -6.07, 15.68], [-12.62, -2.43, 15.68], [-8.41, -0.0, 17.23], [-10.52, -3.64, 17.23], [-10.52, -1.21, 18.77], [-8.41, -4.86, 18.77], [-10.52, -6.07, 20.88], [-8.41, -2.43, 20.88], [-21.02, -0.01, 22.88], [-10.53, -3.59, 22.92], [-10.53, -1.19, 24.61], [-16.82, 2.42, 24.43], [-8.38, -2.47, 26.03], [-10.51, -6.05, 25.94], [-10.4, -3.75, 27.92], [-8.16, 3.45, 51.03], [-17.61, -2.0, 50.57], [-8.15, 3.46, 48.54], [-7.45, 5.89, 48.5], [-5.7, 2.85, 48.5], [-17.62, -2.01, 46.32], [-8.15, 3.46, 45.97], [-17.62, -2.01, 43.26], [-8.15, 3.46, 42.91], [-17.62, -2.01, 40.73], [-5.7, 2.85, 40.72], [-7.45, 5.89, 40.73], [-14.46, -0.19, 38.54], [-17.62, -2.01, 38.2], [-8.15, 3.46, 35.48], [-17.62, -2.01, 35.14], [-14.44, -0.18, 32.99], [-15.13, -2.62, 33.0], [-16.92, 0.4, 33.04], [-17.35, -1.82, 30.89], [-14.51, -0.24, 30.47], [-4.65, -2.62, 51.03], [-1.49, -0.79, 50.57], [-4.65, -2.61, 48.54], [-3.94, -0.19, 48.5], [-10.61, 4.07, 48.5], [-1.49, -0.79, 46.32], [-4.65, -2.61, 45.97], [-1.49, -0.79, 43.26], [-4.65, -2.61, 42.91], [-1.49, -0.79, 40.73], [-10.61, 4.07, 40.72], [-3.95, -0.19, 40.73], [-10.96, -6.26, 38.54], [-1.49, -0.79, 38.2], [-4.65, -2.61, 35.48], [-1.49, -0.79, 35.14], [-10.98, -6.25, 32.96], [-7.44, 5.89, 32.78], [-13.44, -5.67, 32.88], [-1.54, -0.76, 30.81], [-10.81, -5.98, 30.44], [-9.56, -1.4, 51.03], [-6.39, 0.43, 50.57], [-9.56, -1.4, 48.54], [-8.85, 1.03, 48.5], [-7.1, -2.01, 48.5], [-6.4, 0.42, 46.32], [-9.55, -1.4, 45.97], [-6.4, 0.42, 43.26], [-9.56, -1.4, 42.91], [-6.4, 0.42, 40.73], [-7.1, -2.01, 40.72], [-8.86, 1.03, 40.73], [-3.25, 2.24, 38.54], [-6.4, 0.42, 38.2], [-9.56, -1.4, 35.48], [-6.4, 0.42, 35.14], [-3.27, 2.26, 32.96], [-3.95, -0.18, 32.89], [-5.72, 2.88, 32.9], [-6.36, 0.44, 30.81], [-3.37, 2.35, 30.42], [-14.47, -0.19, 51.03], [-11.3, 1.64, 50.57], [-14.47, -0.18, 48.54], [-13.76, 2.24, 48.5], [-12.01, -0.79, 48.5], [-11.31, 1.64, 46.32], [-14.46, -0.18, 45.97], [-11.31, 1.64, 43.26], [-14.46, -0.18, 42.91], [-11.31, 1.64, 40.73], [-12.01, -0.79, 40.72], [-13.76, 2.24, 40.73], [-8.15, 3.46, 38.54], [-11.31, 1.64, 38.2], [-14.46, -0.18, 35.48], [-11.31, 1.64, 35.14], [-8.17, 3.46, 32.93], [-8.82, 1.0, 32.9], [-10.6, 4.07, 33.0], [-11.3, 1.51, 30.89], [-8.38, 3.37, 30.38], [-10.96, -6.26, 51.03], [-7.8, -4.43, 50.57], [-10.96, -6.26, 48.54], [-10.25, -3.83, 48.5], [-16.92, 0.42, 48.5], [-7.8, -4.44, 46.32], [-10.96, -6.26, 45.97], [-7.8, -4.43, 43.26], [-10.96, -6.26, 42.91], [-7.8, -4.43, 40.73], [-16.92, 0.42, 40.72], [-10.26, -3.83, 40.73], [-4.65, -2.61, 38.54], [-7.8, -4.43, 38.2], [-10.96, -6.26, 35.48], [-7.8, -4.43, 35.14], [-4.61, -2.62, 32.94], [-13.76, 2.25, 32.93], [-7.07, -2.0, 32.86], [-7.94, -4.54, 31.07], [-12.85, 4.6, 30.38], [-3.25, 2.24, 51.03], [-12.7, -3.22, 50.57], [-3.25, 2.24, 48.54], [-15.16, -2.62, 48.5], [-13.41, -5.65, 48.5], [-12.71, -3.22, 46.32], [-3.24, 2.25, 45.97], [-12.71, -3.22, 43.26], [-3.25, 2.25, 42.91], [-12.71, -3.22, 40.73], [-13.41, -5.65, 40.72], [-15.17, -2.61, 40.73], [-9.56, -1.4, 38.54], [-12.71, -3.22, 38.2], [-3.24, 2.25, 35.48], [-12.71, -3.22, 35.14], [-9.53, -1.42, 32.97], [-10.26, -3.83, 33.13], [-11.98, -0.76, 32.99], [-12.6, -3.12, 31.03], [-9.66, -1.65, 30.45]], "relaxed_positions_A": [[-6.31, -3.61, 6.57], [-8.42, -4.82, 8.34], [-6.31, -1.24, 8.4], [-14.73, 1.2, 9.9], [-4.21, -2.41, 9.98], [-4.21, 0.03, 11.51], [-14.73, 3.61, 11.51], [-12.62, 2.43, 13.58], [-6.31, -1.21, 13.58], [-14.73, 1.21, 15.68], [-8.41, -2.43, 15.68], [-4.21, 0.0, 17.23], [-6.31, -3.64, 17.23], [-6.31, -1.21, 18.77], [-12.62, 2.43, 18.77], [-14.73, 1.21, 20.88], [-4.21, -2.43, 20.88], [-16.79, -0.04, 23.0], [-6.3, -3.63, 22.94], [-6.31, -1.19, 24.52], [-12.62, 2.41, 24.49], [-12.58, 4.88, 25.97], [-14.72, 1.29, 26.08], [-14.53, 3.77, 27.81], [-10.52, 3.67, 6.57], [-12.62, 2.46, 8.34], [-10.52, 6.05, 8.4], [-10.52, 1.2, 9.9], [-8.42, 4.88, 9.98], [-12.62, -7.26, 11.51], [-10.52, 3.61, 11.51], [-8.41, 2.43, 13.58], [-2.1, -1.21, 13.58], [-10.52, 1.21, 15.68], [-4.21, -2.43, 15.68], [0.0, 0.0, 17.23], [-10.52, 3.64, 17.23], [-2.1, -1.21, 18.77], [-8.41, 2.43, 18.77], [-10.52, 1.21, 20.88], [-8.41, 4.86, 20.88], [-12.62, -0.05, 23.05], [-10.5, 3.63, 22.94], [-2.09, -1.18, 24.46], [-8.43, 2.41, 24.52], [-8.43, 4.88, 26.03], [-10.54, 1.28, 26.15], [-10.52, 3.8, 27.83], [-6.31, 3.67, 6.57], [-8.42, 2.46, 8.34], [-18.93, -1.24, 8.4], [-6.31, 1.2, 9.9], [-16.83, -2.41, 9.98], [-16.83, 0.03, 11.51], [-6.31, 3.61, 11.51], [-4.21, 2.43, 13.58], [-18.93, -1.21, 13.58], [-6.31, 1.21, 15.68], [-8.41, 4.86, 15.68], [-16.83, 0.0, 17.23], [-6.31, 3.64, 17.23], [-18.93, -1.21, 18.77], [-4.21, 2.43, 18.77], [-6.31, 1.21, 20.88], [-16.83, -2.43, 20.88], [-8.46, -0.02, 23.01], [-6.31, 3.64, 22.99], [-18.93, -1.18, 24.55], [-4.22, 2.41, 24.52], [-16.89, -2.44, 26.19], [-6.32, 1.19, 26.1], [-6.47, 3.56, 27.84], [-14.73, -3.61, 6.57], [-4.21, 2.46, 8.34], [-14.73, -1.24, 8.4], [-2.11, 1.2, 9.9], [-12.63, -2.41, 9.98], [-12.62, 0.03, 11.51], [-14.73, -3.67, 11.51], [-12.62, -4.86, 13.58], [-14.73, -1.21, 13.58], [-2.1, 1.21, 15.68], [-16.83, -2.43, 15.68], [-12.62, 0.0, 17.23], [-14.73, -3.64, 17.23], [-14.73, -1.21, 18.77], [-12.62, -4.86, 18.77], [-2.1, 1.21, 20.88], [-12.62, -2.43, 20.88], [-4.23, 0.02, 22.94], [-14.74, -3.59, 23.03], [-14.73, -1.18, 24.66], [-12.61, -4.87, 24.5], [-12.62, -2.49, 26.21], [-2.1, 1.18, 26.01], [-14.82, -3.81, 27.83], [-10.52, -3.61, 6.57], [-12.62, -4.82, 8.34], [-10.52, -1.24, 8.4], [-18.94, 1.2, 9.9], [-8.42, -2.41, 9.98], [-8.42, 0.03, 11.51], [-10.52, -3.67, 11.51], [-8.41, -4.86, 13.58], [-10.52, -1.21, 13.58], [-10.52, -6.07, 15.68], [-12.62, -2.43, 15.68], [-8.41, 0.0, 17.23], [-10.52, -3.64, 17.23], [-10.52, -1.21, 18.77], [-8.41, -4.86, 18.77], [-10.52, -6.07, 20.88], [-8.41, -2.43, 20.88], [-21.01, 0.0, 22.93], [-10.52, -3.58, 23.0], [-10.52, -1.19, 24.66], [-16.82, 2.42, 24.49], [-8.37, -2.46, 26.1], [-10.51, -6.06, 26.0], [-10.41, -3.75, 27.87], [-8.16, 3.44, 50.99], [-17.62, -2.02, 50.53], [-8.16, 3.45, 48.5], [-7.46, 5.87, 48.46], [-5.71, 2.84, 48.46], [-17.63, -2.02, 46.28], [-8.16, 3.45, 45.93], [-17.63, -2.02, 43.22], [-8.16, 3.45, 42.87], [-17.63, -2.02, 40.69], [-5.71, 2.84, 40.68], [-7.46, 5.87, 40.69], [-14.47, -0.2, 38.51], [-17.63, -2.02, 38.16], [-8.16, 3.45, 35.44], [-17.63, -2.02, 35.1], [-14.44, -0.18, 32.92], [-15.14, -2.63, 32.94], [-16.92, 0.4, 33.0], [-17.36, -1.76, 30.72], [-14.52, -0.27, 30.42], [-4.66, -2.63, 50.99], [-1.49, -0.8, 50.53], [-4.66, -2.63, 48.5], [-3.95, -0.2, 48.46], [-10.61, 4.05, 48.46], [-1.5, -0.81, 46.28], [-4.65, -2.63, 45.93], [-1.5, -0.8, 43.22], [-4.66, -2.63, 42.87], [-1.5, -0.8, 40.69], [-10.62, 4.05, 40.68], [-3.96, -0.2, 40.69], [-10.97, -6.27, 38.51], [-1.5, -0.8, 38.16], [-4.66, -2.63, 35.44], [-1.5, -0.8, 35.1], [-10.99, -6.26, 32.89], [-7.45, 5.89, 32.76], [-13.44, -5.66, 32.82], [-1.6, -0.79, 30.72], [-10.78, -6.02, 30.41], [-9.57, -1.42, 50.99], [-6.4, 0.41, 50.53], [-9.57, -1.41, 48.5], [-8.86, 1.02, 48.46], [-7.11, -2.02, 48.46], [-6.41, 0.41, 46.28], [-9.56, -1.41, 45.93], [-6.41, 0.41, 43.22], [-9.56, -1.41, 42.87], [-6.41, 0.41, 40.69], [-7.11, -2.02, 40.68], [-8.86, 1.02, 40.69], [-3.25, 2.23, 38.51], [-6.41, 0.41, 38.16], [-9.56, -1.41, 35.44], [-6.41, 0.41, 35.1], [-3.28, 2.26, 32.89], [-3.96, -0.18, 32.91], [-5.73, 2.88, 32.89], [-6.28, 0.46, 30.64], [-3.45, 2.27, 30.39], [-14.47, -0.2, 50.99], [-11.31, 1.63, 50.53], [-14.47, -0.2, 48.5], [-13.77, 2.23, 48.46], [-12.02, -0.8, 48.46], [-11.32, 1.62, 46.28], [-14.47, -0.2, 45.93], [-11.32, 1.63, 43.22], [-14.47, -0.2, 42.87], [-11.32, 1.63, 40.69], [-12.02, -0.8, 40.68], [-13.77, 2.23, 40.69], [-8.16, 3.45, 38.51], [-11.32, 1.63, 38.16], [-14.47, -0.2, 35.44], [-11.32, 1.63, 35.1], [-8.17, 3.45, 32.86], [-8.82, 0.99, 32.86], [-10.6, 4.06, 32.99], [-11.26, 1.44, 30.7], [-8.4, 3.36, 30.36], [-10.97, -6.28, 50.99], [-7.81, -4.44, 50.53], [-10.97, -6.27, 48.5], [-10.26, -3.84, 48.46], [-16.93, 0.41, 48.46], [-7.81, -4.45, 46.28], [-10.97, -6.27, 45.93], [-7.81, -4.45, 43.22], [-10.97, -6.27, 42.87], [-7.81, -4.45, 40.69], [-16.93, 0.41, 40.68], [-10.27, -3.84, 40.69], [-4.66, -2.63, 38.51], [-7.81, -4.45, 38.16], [-10.97, -6.27, 35.44], [-7.81, -4.45, 35.1], [-4.61, -2.63, 32.88], [-13.76, 2.24, 32.86], [-7.07, -2.03, 32.8], [-7.97, -4.57, 30.92], [-12.82, 4.67, 30.36], [-3.26, 2.23, 50.99], [-12.71, -3.23, 50.53], [-3.26, 2.23, 48.5], [-15.17, -2.63, 48.46], [-13.42, -5.66, 48.46], [-12.72, -3.23, 46.28], [-3.25, 2.23, 45.93], [-12.72, -3.23, 43.22], [-3.25, 2.23, 42.87], [-12.72, -3.23, 40.69], [-13.42, -5.66, 40.68], [-15.17, -2.63, 40.69], [-9.57, -1.41, 38.51], [-12.72, -3.23, 38.16], [-3.25, 2.23, 35.44], [-12.72, -3.23, 35.1], [-9.51, -1.42, 32.9], [-10.26, -3.84, 33.08], [-11.99, -0.77, 32.96], [-12.58, -3.09, 30.9], [-9.72, -1.63, 30.41]], "largest_force_eV_per_A": 0.038}, "notes_on_the_results": {"warnings": ["KPrS₂'s bare levels, and so the dipole, are those of its partly filled plane, and may be far from a real surface's. So may the line-up, where the crystals hardly bond.", "In the slab of Ba₂HfS₄, the elements' potentials have shifted from the bulk's by amounts that differ by 0.33 eV, and their mean places its edges.", "In r²SCAN's narrower gaps the two crystals' bands overlap, so charge that passes between them may make the offsets too small."]}, "run_times": ["structure search with the learned potential PET-MAD and D3 (246 atoms): 299 s on 16 vCPUs (AMD EPYC).", "r²SCAN+rVV10 potentials and edges of a bulk crystal in our DFT code, 2 runs (4 to 7 atoms): 5 to 10 s each on 16 vCPUs (AMD EPYC).", "HSE06 band edges of a bulk crystal in our DFT code (4 atoms): 12 s on 16 vCPUs (AMD EPYC).", "HSE06 band edges of a bulk crystal in our DFT code (7 atoms): 9 s on 16 vCPUs (AMD EPYC).", "r²SCAN+rVV10 relaxation of a slab in our DFT code, 3 runs (120 to 246 atoms): 259 to 2,187 s each on 16 vCPUs (Intel Xeon).", "r²SCAN+rVV10 single point of a slab in our DFT code, 3 runs (120 to 246 atoms): 66 to 1,304 s each on 16 vCPUs (AMD EPYC, Intel Xeon)."]}